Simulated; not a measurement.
{"reaction": "HfI4 + Si(OOH)(OSiH3)3 → Hf(OOSi(OSiH3)3)I3 + HI", "site": "Si(OOH)(OSiH3)3 stands for a hydroperoxide. The surface is silica.", "what": "Exchange. It breaks Hf–I and H–O, and makes Hf–O and H–I.", "about": "In area-selective deposition, unwanted growth often starts at a few sites or flaws of the surface that should stay bare. This is one first reaction at such a site, of a precursor, a fragment of one, an inhibitor, a co-reactant or a by-product. The second reactant is a small molecule that stands for one site of a surface, and its other groups only cap the bonds that would go on into the solid. It's free in the gas, so it lacks the solid's stiffness, crowding and neighbouring sites, and a cap that bends round and binds can set a value or a trend. Each molecule is taken as a monomer, though some dimerise, as many of Al's do. The entropies and rates are those of two free molecules, so they don't give a chance of sticking to a surface. The reaction was listed by rule, so the same pair may react faster in another way, and its molecules may never have been made. A complex may be held by a cap, and needn't be the lowest. Formulas show which atoms were joined at the start, and no multiple bonds.", "method": {"program": "PySCF 2.15.1, in Gaussian basis sets with density fitting. Elements beyond Kr have scalar-relativistic core potentials, and lighter ones no relativity.", "search": "The learned potential OrbMol-v2 searched each molecule's shapes, conformers and spins. It sought the path from random guesses with the bonds half made, and by drawing the free molecules together, and followed each saddle down on both sides. Isomers of one complex are taken to interconvert freely.", "structures": "The lowest few forms of each molecule and the lowest path's saddles were relaxed in ωB97X-D3(BJ), in def2-TZVP with def2-SVP on C and H. So were that path's intermediates, and the reactants' complex and the deepest one where the potential binds them by over 34 kJ/mol, in one whole spin. That functional also gave the harmonic vibrations (by finite differences), the dipoles, the Mayer bond orders and the Hirshfeld charges, whose free atoms are spherical, spin-restricted Hartree–Fock ones.", "energies": "Single points on those structures in def2-TZVPD, with no counterpoise correction. ωB97M-V is the main method, and each molecule has the spin that is lowest in it. Open shells are unrestricted, and so is a singlet saddle, pair's complex or molecule with a partly filled d shell, where ωB97X-D3(BJ) finds that lower. Those states were tested for stability only in that functional, from which the others start. The d⁰ molecules of Cr, Ru and Os were tested too, unless a doubt says otherwise, but are taken as open shells only where all four functionals prefer that by 8 kJ/mol or more, since exact exchange favours it. Other singlet molecules are restricted and untested. r²SCAN has no exact exchange, and usually puts barriers too low. Spin–orbit coupling is left out, but for the levels of free O, OH and halogen atoms, which are from separate first-order PBE0 runs in our DFT code.", "thermal_terms": "Ideal gases at 1 bar, of rigid rotors with unscaled harmonic vibrations, each in one conformer. The entropy of modes under about 100 cm⁻¹ is damped by Grimme's formula. All the methods share these terms.", "rates": "Transition-state theory from the free reactants over each saddle, with Eckart's tunnelling. That is in series with their meeting, as hard spheres 5 Å across, and with the products' parting, by detailed balance with such a meeting (or for a single product, with its falling apart at kT/h). They're forward rates, in the limit of high pressure, with any complex in a steady state. An error of 10 kJ/mol changes one eightfold at 300 °C. The shared entropies' error can be tenfold too, and isn't in the spread."}, "known_errors": ["Against measurements on small molecules, ωB97M-V missed three of our five marks. Its reaction enthalpies are off by 7 kJ/mol on average (8%) in 27 cases with no transition metal, which passed, and by 20 (24%) in 14 with one, which missed. Its 16 rates of abstraction are off threefold on average, which passed. Its 12 other rates are off twentyfold, and their changes between like cases by 106%, which missed. The worst are its only two of transition metals: Ti(NMe2)4 with NH3 is ten million times too slow, for no known reason, and Fe(CO)4 with H2, which changes spin, 20,000 times too fast. Its 20 activation energies are off by 7 kJ/mol (42%), which missed. In that order CCSD(T), which lacks that Ti case, is off by 6%, 16%, elevenfold, eightfold and 21%. Four more cases have no calculated rate. Nearly all the rates are of silanes and germanes, and none is of Mo, W, Ru, Rh or Ir, nor of an exchange between centres, a silylation, an addition to an oxo or a transfer of O.", "In 47 random cases with a rate, most of them small, a separate search from other random starts gave one over ten times higher in 1 (2%), by 300,000 times, and over ten times lower in 2.", "DFT refines only the potential's lowest saddle for a stage, unless that fails. ", "No site's model was checked against a measurement on a surface. So a small difference between two sites may be chance."], "molecules": {"HfI4": {"spin": "singlet", "reacting_bonds": ["Hf–I 2.64 Å, order 1.26"], "charges_e": ["Hf +0.39"], "dipole_D": 0.0, "symmetry_number": 12}, "Si(OOH)(OSiH3)3": {"spin": "singlet", "reacting_bonds": ["H–O 0.97 Å, order 0.96"], "dipole_D": 1.13, "symmetry_number": 1}, "Hf(OOSi(OSiH3)3)I3": {"spin": "singlet", "reacting_bonds": ["Hf–O 2.03 Å, order 0.82"], "charges_e": ["Hf +0.48"], "dipole_D": 4.92, "symmetry_number": 1}, "HI": {"spin": "singlet", "reacting_bonds": ["H–I 1.61 Å, order 0.99"], "dipole_D": 0.51, "symmetry_number": 1}}, "reaction_enthalpy_at_298_K_kJ_mol": {"ωB97M-V": -56.1, "PW6B95-D3(BJ)": -54.6, "PBE0-D3(BJ)": -37.5, "r²SCAN-D4": -40.6, "range": "18.6 kJ/mol, 39% of their mean size", "signs": "agree"}, "of_which_zero_point_kJ_mol": -11.6, "reaction_entropy_at_298_K_J_mol_K": -66.7, "ωB97M-V_reaction_free_energy_at_1_bar_kJ_mol": {"100 °C": -31.7, "200 °C": -26.1, "300 °C": -20.7, "400 °C": -15.6}, "paths": [{"whole_spin": "singlet", "tries": 224, "path": "The lowest found. A lower one may exist.", "stages": [{"imaginary_mode_cm-1": "557i", "enthalpy_over_the_free_reactants_at_298_K_kJ_mol": {"ωB97M-V": -28.4, "PW6B95-D3(BJ)": -33.1, "PBE0-D3(BJ)": -26.7, "r²SCAN-D4": -27.8, "range": "6.4 kJ/mol, 22% of their mean size", "signs": "agree"}, "of_which_zero_point_kJ_mol": -12.7, "entropy_at_298_K_J_mol_K": -206.0, "parting": ["Hf–I 3.06 Å, order 0.44", "H–O 1.50 Å, order 0.19"], "forming": ["Hf–O 2.14 Å, order 0.56", "H–I 1.72 Å, order 0.74"], "other_bonds_between_the_two": ["Hf–O 2.15 Å, order 0.41"], "charge_on_the_first_reactants_atoms_e": 0.04, "structure_Å": "Hf 0.00 0.00 0.00; I -0.10 1.81 1.97; I 2.59 0.21 -0.63; I -0.32 -1.60 -2.59; I -0.57 -2.22 1.37; O -1.91 0.39 -0.90; H -1.60 -0.65 -1.92; O -0.93 1.37 -1.37; Si -1.65 2.92 -1.49; O -0.36 3.86 -1.60; Si 0.74 4.69 -0.68; H 0.08 5.18 0.55; H 1.87 3.79 -0.35; H 1.22 5.83 -1.50; O -2.50 2.89 -2.85; Si -2.40 2.12 -4.31; H -0.99 2.07 -4.75; H -3.22 2.90 -5.28; H -2.94 0.75 -4.17; O -2.55 3.22 -0.23; Si -3.61 2.82 0.98; H -3.54 1.37 1.26; H -3.24 3.60 2.18; H -4.97 3.19 0.52"}], "lowest_complexes_found": [{"what": "the reactants' complex", "enthalpy_over_the_free_reactants_at_298_K_kJ_mol": {"ωB97M-V": -85.7, "PW6B95-D3(BJ)": -93.5, "PBE0-D3(BJ)": -77.8, "r²SCAN-D4": -59.4, "range": "34.1 kJ/mol, 43% of their mean size", "signs": "agree"}, "entropy_at_298_K_J_mol_K": -217.1, "parting": ["Hf–I 2.79 Å, order 0.96", "H–O 0.99 Å, order 0.89"], "forming": ["Hf–O 3.34 Å, order 0.03", "H–I 2.52 Å, order 0.10"], "other_bonds_between_the_two": ["Hf–O 2.32 Å, order 0.34", "Hf–O 2.34 Å, order 0.28"], "charge_on_the_first_reactants_atoms_e": -0.15}]}], "rates": {"°C": [100, 200, 300, 400], "log10_rate_constant_cm3_per_molecule_and_s": {"ωB97M-V": [-13.3, -14.1, -14.5, -14.8], "PW6B95-D3(BJ)": [-12.7, -13.6, -14.1, -14.5], "PBE0-D3(BJ)": [-13.6, -14.3, -14.7, -15.0], "r²SCAN-D4": [-13.4, -14.1, -14.6, -14.9], "range": [0.9, 0.7, 0.6, 0.5]}, "ωB97M-V_log10_chance_per_collision": [-3.6, -4.4, -4.9, -5.2], "ωB97M-V_limited_at_300_°C_by": "a saddle", "ωB97M-V_tunnelling_factor_at_the_highest_saddle": [1.0, 1.0, 1.0, 1.0]}, "doubts": ["Some of these results are doubtful; see the notes after them."], "notes_on_the_results": {"doubts": ["In the product the new group has bent back and binds the metal again (Hf–O 2.22 Å, order 0.40; Hf–O 2.41 Å, order 0.22), which lowers its enthalpy and entropy. A surface may not allow that, unless it's by a neighbouring group of the site itself.", "The highest saddle is also held by another of the model's groups (Hf–O 2.15 Å, order 0.41). Unless that is a neighbouring group of the site itself, a surface may not offer it, so the saddle may lie too low.", "Its highest saddle lies below the free reactants in electronic energy, where transition-state theory overstates the rate. No barrier was sought on the way into the complex before it."]}, "run_times": ["search over shapes, conformers and spins, with the learned potential OrbMol-v2, 4 runs (2 to 22 atoms): 7 to 215 s each on 4 vCPUs (AMD EPYC, Intel Xeon).", "ωB97X-D3(BJ) relaxations and vibrations, and single points in four functionals, in PySCF (5 atoms): 308 s on 8 vCPUs (AMD EPYC).", "ωB97X-D3(BJ) relaxations and vibrations, and single points in four functionals, in PySCF (19 atoms): 965 s on 16 vCPUs (AMD EPYC).", "ωB97X-D3(BJ) relaxations and vibrations, and single points in four functionals, in PySCF (22 atoms): 8,223 s on 32 vCPUs (AMD EPYC).", "ωB97X-D3(BJ) relaxations and vibrations, and single points in four functionals, in PySCF (2 atoms): 11 s on 4 vCPUs (AMD EPYC).", "search for a reaction's path, with the learned potential OrbMol-v2, 2 runs (24 atoms): 703 to 988 s each on 16 vCPUs (AMD EPYC).", "ωB97X-D3(BJ) saddle search and vibrations, and single points in four functionals, in PySCF (24 atoms): 7,473 s on 32 vCPUs (AMD EPYC).", "ωB97X-D3(BJ) relaxation of a complex, its vibrations, and single points in four functionals, in PySCF (24 atoms): 7,999 s on 32 vCPUs (AMD EPYC)."]}